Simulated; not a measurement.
{"material": "Pm-3m RbAu(110) on C2/m As₂Te₃(201)", "family": "junctions of semiconductors and insulators", "design": {"substrate": "As2Te3", "film": "RbAu", "fit": 1}, "method": "One abrupt interface between two stoichiometric slabs in vacuum, at 0 K, with the film strained to the substrate. Indices are on the axes of each space group's standard setting. Each crystal was relaxed beforehand in r²SCAN+rVV10 in VASP. The learned potential PET-MAD ranked its faces and endings, and with D3 chose the arrangement, and but for magnetic metals and some other magnets set the film's thinning and inner displacements and each slab's far face, which DFT holds as they are. r²SCAN+rVV10 in our DFT code (PAW, 480 eV, dipole correction) relaxed up to 6 Å on each side of the interface, and the same atoms of each slab alone, for up to three pairs of endings. The values are those of the pair with the highest work of separation less the cost of its two cuts, which is the potential's less what the bare slabs gain in DFT. Band edges are those of the unstrained bulk crystals in HSE06, plus any spin–orbit shift from r²SCAN in VASP, lined up by the atoms' potentials in each slab's middle, and followed to the interface along any field there.", "check_against_measurements": {"summary": "The valence offsets were compared with published measurements on 103 pairs, whatever face was measured, and the conduction offsets on 40, many of them derived from measured gaps. They were 0.91 and 0.93 eV off (root mean square). Half of the valence offsets were within 0.38 eV, but 19 missed by over 1 eV, and the worst by 3.9 eV. Sorted afterwards, those with a face that is said to be made neutral by a partly filled plane, or with a warning of a field, did no better than predicting no change, and those with a gap of over 6 eV were about 1.2 eV off. The work and the dipole are unchecked. About a fifth of the library was added after this comparison: most of its magnets, ordered alloys and semimetals, every crystal of over 24 atoms, and those with Pr, Nd or a noble gas.", "properties": {"valence offset": {"bar": "missed, with a mean error in a change of 0.92 eV, against a bar of 0.35 and 1.76 for predicting no change", "least_change_taken_as_resolved": "0.95 eV"}, "conduction offset": {"bar": "missed, with a mean error in a change of 0.70 eV, against a bar of 0.35 and 1.42 for predicting no change", "least_change_taken_as_resolved": "0.95 eV"}}}, "known_limit": "Our DFT code often warns that a k-mesh, which is shifted off Γ, lacks the crystal's symmetry. For 107 bulk crystals with that warning, the HSE06 gaps were within 0.1 eV of VASP's. Its effect on the slabs is untested.", "warnings": ["Spin–orbit coupling may close or invert As₂Te₃'s gap, which these edges don't allow for, so they may be out by a few tenths of an eV.", "Nothing tests how far the two crystals would react in time, or whether this interface could be grown. Other faces, endings or oxygen contents can give very different values."], "caution": "Some of these results are doubtful; see the notes after them.", "substrate": {"formula": "As2Te3", "space_group": "C2/m", "lattice_lengths_A": [14.653, 4.022, 10.022], "face": "(201)", "cells_in_the_ending": 1, "outer_planes_before_relaxing": "Te, Te at 0.6 Å, AsTe at 1.3 Å, As at 1.9 Å", "on_the_relaxed_bare_face": "each element's outermost atom lies at a depth of 0.0 Å for Te and 1.4 Å for As", "hse06_gap_eV": 0.67, "r2scan_rvv10_gap_without_spin_orbit_coupling_eV": 0.57, "spin_orbit_coupling_included": true, "bare_ionisation_energy_eV": 4.98, "bare_electron_affinity_eV": 4.32}, "film": {"formula": "RbAu", "space_group": "Pm-3m", "lattice_lengths_A": [4.047, 4.047, 4.047], "face": "(110)", "cells_in_the_ending": 1, "outer_planes_before_relaxing": "RbAu, RbAu at 2.9 Å", "on_the_relaxed_bare_face": "each element's outermost atom lies at a depth of 0.0 Å for Rb and 0.1 Å for Au", "note": "The lattice lengths are the unstrained crystal's, and the bare levels the strained film's.", "hse06_gap_eV": 0.18, "r2scan_rvv10_gap_without_spin_orbit_coupling_eV": 0.38, "spin_orbit_coupling_included": true, "bare_ionisation_energy_eV": 2.89, "bare_electron_affinity_eV": 2.71}, "fit": "7 cells of RbAu(110) on 3 of As₂Te₃(201), with [2-2-1] along [010], in 155.4 Å² and 232 atoms; the film is strained by +0.9% and −4.9% in the plane and +1.9% along its normal", "values": {"valence_offset_eV": 0.53, "conduction_offset_eV": 0.04, "work_of_separation_J_per_m2": 0.47, "shortest_distance_across_A": 2.69, "interface_dipole_eV": -1.57, "alignment": "between types I and II, as the two conduction edges are nearly level"}, "standard_errors": {}, "definitions": {"valence_offset_eV": "The film's valence edge less the substrate's.", "conduction_offset_eV": "The film's conduction edge less the substrate's.", "work_of_separation_J_per_m2": "The energy to part the interface into two relaxed slabs, with the film still strained.", "shortest_distance_across_A": "The shortest distance between an atom of the substrate and one of the film.", "interface_dipole_eV": "How far joining raises the film's levels against the substrate's, from where a common vacuum level puts them."}, "search": ["the learned potential PET-MAD, with D3's dispersion, relaxed 32 placings, and has a work of separation of 0.58 J/m² for this one", "As₂Te₃ ends, before relaxing and in one cell of its face, in Te, Te at 0.6 Å, AsTe at 1.3 Å, As at 1.9 Å", "RbAu ends, before relaxing and in one cell of its face, in RbAu, RbAu at 2.9 Å"], "other_endings": [], "bonding": "shortest distance across 2.69 Å (Au–Te, the film's atom first); contacts within 1.17 times their covalent radii and 0.7 Å of both atoms' shortest: Au–Te 1.9 per nm² at 2.69–3.11 Å, Rb–Te 8.4 per nm² at 3.39–4.06 Å, Rb–As 1.3 per nm² at 3.53–3.77 Å", "structure": {"cell_A": [[-12.065, 0.0, 0.0], [-2.011, -12.884, 0.0], [0.0, 0.0, 57.6]], "symbols": "Te Te As Te As As Te As Te Te Te Te As Te As As Te As Te Te Te Te As Te As As Te As Te Te Te Te As Te As As Te As Te Te Te Te As Te As As Te As Te Te Te Te As Te As As Te As Te Te Te Te As Te As As Te As Te Te Te Te As Te As As Te As Te Te Te Te As Te As As Te As Te Te Te Te As Te As As Te As Te Te Te Te As Te As As Te As Te Te Te Te As Te As As Te As Te Te Rb Au Rb Au Rb Au Rb Au Rb Au Rb Au Rb Au Rb Au Rb Au Rb Au Rb Au Rb Au Rb Au Rb Au Rb Au Rb Au Rb Au Rb Au Rb Au Rb Au Rb Au Rb Au Rb Au Rb Au Rb Au Rb Au Rb Au Rb Au Rb Au Rb Au Rb Au Rb Au Rb Au Rb Au Rb Au Rb Au Rb Au Rb Au Rb Au Rb Au Rb Au Rb Au Rb Au Rb Au Rb Au Rb Au Rb Au Rb Au Rb Au Rb Au Rb Au Rb Au Rb Au Rb Au Rb Au Rb Au", "substrate_atoms": 120, "positions_from_the_learned_potential_A": [[-10.05, -12.17, 6.68], [-8.04, -8.79, 7.24], [-8.03, -1.55, 7.98], [-10.06, -5.15, 7.94], [-8.04, -11.18, 8.52], [-10.06, -8.05, 9.12], [-10.04, -1.14, 9.72], [-8.04, -4.76, 9.72], [-10.05, -10.43, 10.41], [-8.04, -7.06, 11.0], [-10.05, -3.83, 12.32], [-8.04, -0.46, 12.97], [-10.05, -6.16, 13.56], [-8.04, -9.83, 13.71], [-8.04, -2.9, 14.24], [-8.04, -12.61, 14.82], [-8.04, -5.69, 15.35], [-10.05, -9.36, 15.5], [-10.05, -2.17, 16.09], [-10.05, -11.69, 16.74], [-8.04, -8.46, 18.0], [-10.05, -5.09, 18.65], [-8.04, -10.79, 19.24], [-8.04, -1.57, 19.39], [-10.05, -7.53, 19.93], [-8.04, -4.36, 20.5], [-10.05, -10.32, 21.03], [-10.05, -1.1, 21.18], [-8.04, -6.8, 21.78], [-10.05, -3.43, 22.42], [-8.08, -0.21, 23.68], [-8.14, -9.75, 24.35], [-8.1, -2.59, 24.78], [-10.14, -6.2, 24.94], [-8.12, -12.25, 25.63], [-10.05, -9.04, 26.17], [-10.09, -2.18, 26.66], [-8.04, -5.77, 26.57], [-10.03, -11.43, 27.56], [-7.97, -8.08, 27.84], [-6.03, -12.17, 6.68], [-4.02, -8.79, 7.24], [-4.01, -1.55, 7.98], [-6.04, -5.15, 7.94], [-4.02, -11.18, 8.52], [-6.04, -8.05, 9.12], [-6.02, -1.14, 9.72], [-4.02, -4.76, 9.72], [-6.03, -10.43, 10.41], [-4.02, -7.06, 11.0], [-6.03, -3.83, 12.32], [-4.02, -0.46, 12.97], [-6.03, -6.16, 13.56], [-4.02, -9.83, 13.71], [-4.02, -2.9, 14.24], [-4.02, -12.61, 14.82], [-4.02, -5.69, 15.35], [-6.03, -9.36, 15.5], [-6.03, -2.17, 16.09], [-6.03, -11.69, 16.74], [-4.02, -8.46, 18.0], [-6.03, -5.09, 18.65], [-4.02, -10.79, 19.24], [-4.02, -1.57, 19.39], [-6.03, -7.53, 19.93], [-4.02, -4.36, 20.5], [-6.03, -10.32, 21.03], [-6.03, -1.1, 21.18], [-4.02, -6.8, 21.78], [-6.03, -3.43, 22.42], [-4.03, -0.22, 23.67], [-3.89, -9.81, 24.26], [-4.05, -2.6, 24.82], [-6.02, -6.19, 24.86], [-4.04, -12.28, 25.55], [-6.05, -9.06, 26.07], [-6.06, -2.18, 26.65], [-4.01, -5.75, 26.6], [-6.03, -11.48, 27.4], [-4.07, -8.0, 27.98], [-2.0, -12.17, 6.68], [-12.06, -8.79, 7.24], [-12.05, -1.55, 7.98], [-2.02, -5.15, 7.94], [-12.07, -11.18, 8.52], [-2.01, -8.05, 9.12], [-2.0, -1.14, 9.72], [-12.06, -4.76, 9.72], [-2.0, -10.43, 10.41], [-12.06, -7.06, 11.0], [-2.01, -3.83, 12.32], [-12.06, -0.46, 12.97], [-2.01, -6.16, 13.56], [-12.06, -9.83, 13.71], [-12.06, -2.9, 14.24], [-12.06, -12.61, 14.82], [-12.06, -5.69, 15.35], [-2.01, -9.36, 15.5], [-2.01, -2.17, 16.09], [-2.01, -11.69, 16.74], [-12.06, -8.46, 18.0], [-2.01, -5.09, 18.65], [-12.06, -10.79, 19.24], [-12.06, -1.57, 19.39], [-2.01, -7.53, 19.93], [-12.06, -4.36, 20.5], [-2.01, -10.32, 21.03], [-2.01, -1.1, 21.18], [-12.06, -6.8, 21.78], [-2.01, -3.43, 22.42], [-12.05, -0.29, 23.7], [-12.05, -9.8, 24.26], [-12.09, -2.66, 24.88], [-1.96, -6.2, 24.94], [-12.1, -12.18, 25.58], [-2.07, -9.04, 26.07], [-2.08, -2.2, 26.69], [-12.1, -5.63, 26.69], [-2.04, -11.44, 27.42], [-11.83, -7.64, 28.5], [-7.18, -2.76, 50.92], [-3.88, -3.68, 50.78], [-4.45, -1.84, 47.96], [-6.61, -4.6, 48.03], [-7.19, -2.77, 45.1], [-3.88, -3.69, 45.1], [-4.46, -1.85, 42.19], [-6.61, -4.61, 42.19], [-7.19, -2.77, 39.27], [-3.88, -3.69, 39.27], [-4.46, -1.85, 36.35], [-6.61, -4.61, 36.35], [-7.29, -2.77, 33.33], [-4.01, -3.59, 32.89], [-4.24, -1.67, 29.83], [-5.59, -4.86, 30.93], [-12.64, -4.6, 50.92], [-9.34, -5.52, 50.78], [-9.91, -3.68, 47.96], [-12.07, -6.44, 48.03], [-12.65, -4.61, 45.1], [-9.34, -5.53, 45.1], [-9.92, -3.69, 42.19], [-12.07, -6.45, 42.19], [-12.65, -4.61, 39.27], [-9.34, -5.53, 39.27], [-9.92, -3.69, 36.35], [-12.07, -6.45, 36.35], [-0.8, -4.65, 33.6], [-9.53, -5.44, 33.59], [-8.18, -3.58, 29.3], [-11.21, -5.53, 30.03], [-6.03, -6.45, 50.92], [-2.74, -7.36, 50.78], [-3.31, -5.53, 47.96], [-5.46, -8.28, 48.03], [-6.04, -6.45, 45.1], [-2.74, -7.37, 45.1], [-3.31, -5.53, 42.19], [-5.46, -8.29, 42.19], [-6.04, -6.45, 39.27], [-2.74, -7.37, 39.27], [-3.31, -5.53, 36.35], [-5.46, -8.29, 36.35], [-5.98, -6.41, 33.73], [-2.81, -7.37, 33.2], [-2.49, -5.39, 30.03], [-5.06, -7.6, 30.8], [-11.49, -8.29, 50.92], [-8.19, -9.2, 50.78], [-8.76, -7.37, 47.96], [-10.92, -10.12, 48.03], [-11.5, -8.29, 45.1], [-8.19, -9.21, 45.1], [-8.77, -7.37, 42.19], [-10.92, -10.13, 42.19], [-11.5, -8.29, 39.27], [-8.19, -9.21, 39.27], [-8.77, -7.37, 36.35], [-10.92, -10.13, 36.35], [-11.52, -8.31, 33.38], [-8.09, -9.18, 33.61], [-8.53, -7.11, 31.01], [-10.8, -9.94, 30.31], [-4.89, -10.13, 50.92], [-13.65, -11.05, 50.78], [-2.16, -9.21, 47.96], [-4.31, -11.97, 48.03], [-4.89, -10.13, 45.1], [-13.65, -11.05, 45.1], [-2.16, -9.21, 42.19], [-4.32, -11.97, 42.19], [-4.89, -10.13, 39.27], [-13.65, -11.05, 39.27], [-2.16, -9.21, 36.35], [-4.32, -11.97, 36.35], [-4.78, -10.2, 33.41], [-13.44, -11.56, 33.32], [-2.11, -9.5, 30.59], [-4.13, -12.12, 30.63], [-10.34, -11.97, 50.92], [-5.03, -0.0, 50.78], [-7.61, -11.05, 47.96], [-7.76, -0.92, 48.03], [-10.35, -11.97, 45.1], [-5.03, -0.0, 45.1], [-7.62, -11.05, 42.19], [-7.76, -0.93, 42.19], [-10.35, -11.97, 39.27], [-5.03, -0.0, 39.27], [-7.62, -11.05, 36.35], [-7.76, -0.93, 36.35], [-10.17, -11.88, 33.44], [-5.03, -0.19, 33.1], [-7.36, -10.66, 30.56], [-7.34, -0.56, 30.65], [-1.73, -0.92, 50.92], [-10.49, -1.84, 50.78], [-11.06, -0.0, 47.96], [-1.15, -2.76, 48.03], [-1.73, -0.93, 45.1], [-10.49, -1.85, 45.1], [-11.07, -0.0, 42.19], [-1.16, -2.77, 42.19], [-1.73, -0.93, 39.27], [-10.49, -1.85, 39.27], [-11.07, -0.0, 36.35], [-1.16, -2.77, 36.35], [-1.81, -1.0, 33.43], [-10.59, -1.45, 33.26], [-10.73, -0.33, 30.09], [-10.6, -3.58, 31.65]], "relaxed_positions_A": [[-10.05, -12.17, 6.68], [-8.04, -8.79, 7.24], [-8.03, -1.55, 7.98], [-10.06, -5.15, 7.94], [-8.04, -11.18, 8.52], [-10.06, -8.05, 9.12], [-10.04, -1.14, 9.72], [-8.04, -4.76, 9.72], [-10.05, -10.43, 10.41], [-8.04, -7.06, 11.0], [-10.05, -3.83, 12.32], [-8.04, -0.46, 12.97], [-10.05, -6.16, 13.56], [-8.04, -9.83, 13.71], [-8.04, -2.9, 14.24], [-8.04, -12.61, 14.82], [-8.04, -5.69, 15.35], [-10.05, -9.36, 15.5], [-10.05, -2.17, 16.09], [-10.05, -11.69, 16.74], [-8.04, -8.46, 18.0], [-10.05, -5.09, 18.65], [-8.04, -10.79, 19.24], [-8.04, -1.57, 19.39], [-10.05, -7.53, 19.93], [-8.04, -4.36, 20.5], [-10.05, -10.32, 21.03], [-10.05, -1.1, 21.18], [-8.04, -6.8, 21.78], [-10.05, -3.43, 22.42], [-8.05, -0.19, 23.64], [-8.13, -9.73, 24.34], [-8.09, -2.56, 24.77], [-10.13, -6.25, 24.96], [-8.1, -12.22, 25.66], [-10.04, -9.04, 26.16], [-10.09, -2.15, 26.6], [-8.04, -5.8, 26.55], [-10.03, -11.44, 27.57], [-8.0, -8.08, 27.87], [-6.03, -12.17, 6.68], [-4.02, -8.79, 7.24], [-4.01, -1.55, 7.98], [-6.04, -5.15, 7.94], [-4.02, -11.18, 8.52], [-6.04, -8.05, 9.12], [-6.02, -1.14, 9.72], [-4.02, -4.76, 9.72], [-6.03, -10.43, 10.41], [-4.02, -7.06, 11.0], [-6.03, -3.83, 12.32], [-4.02, -0.46, 12.97], [-6.03, -6.16, 13.56], [-4.02, -9.83, 13.71], [-4.02, -2.9, 14.24], [-4.02, -12.61, 14.82], [-4.02, -5.69, 15.35], [-6.03, -9.36, 15.5], [-6.03, -2.17, 16.09], [-6.03, -11.69, 16.74], [-4.02, -8.46, 18.0], [-6.03, -5.09, 18.65], [-4.02, -10.79, 19.24], [-4.02, -1.57, 19.39], [-6.03, -7.53, 19.93], [-4.02, -4.36, 20.5], [-6.03, -10.32, 21.03], [-6.03, -1.1, 21.18], [-4.02, -6.8, 21.78], [-6.03, -3.43, 22.42], [-4.04, -0.19, 23.65], [-3.94, -9.75, 24.28], [-4.03, -2.57, 24.81], [-6.0, -6.28, 24.91], [-4.04, -12.26, 25.54], [-6.05, -9.01, 26.11], [-6.04, -2.1, 26.6], [-3.98, -5.78, 26.61], [-6.01, -11.5, 27.41], [-4.11, -7.97, 28.06], [-2.0, -12.17, 6.68], [-12.06, -8.79, 7.24], [-12.05, -1.55, 7.98], [-2.02, -5.15, 7.94], [-12.07, -11.18, 8.52], [-2.01, -8.05, 9.12], [-2.0, -1.14, 9.72], [-12.06, -4.76, 9.72], [-2.0, -10.43, 10.41], [-12.06, -7.06, 11.0], [-2.01, -3.83, 12.32], [-12.06, -0.46, 12.97], [-2.01, -6.16, 13.56], [-12.06, -9.83, 13.71], [-12.06, -2.9, 14.24], [-12.06, -12.61, 14.82], [-12.06, -5.69, 15.35], [-2.01, -9.36, 15.5], [-2.01, -2.17, 16.09], [-2.01, -11.69, 16.74], [-12.06, -8.46, 18.0], [-2.01, -5.09, 18.65], [-12.06, -10.79, 19.24], [-12.06, -1.57, 19.39], [-2.01, -7.53, 19.93], [-12.06, -4.36, 20.5], [-2.01, -10.32, 21.03], [-2.01, -1.1, 21.18], [-12.06, -6.8, 21.78], [-2.01, -3.43, 22.42], [-12.05, -0.25, 23.68], [-12.09, -9.76, 24.28], [-12.09, -2.62, 24.83], [-1.93, -6.25, 24.95], [-12.08, -12.16, 25.58], [-2.1, -9.02, 26.08], [-2.04, -2.12, 26.64], [-12.08, -5.59, 26.66], [-2.05, -11.45, 27.39], [-11.8, -7.56, 28.51], [-7.17, -2.74, 50.95], [-3.87, -3.66, 50.8], [-4.44, -1.82, 47.99], [-6.6, -4.58, 48.05], [-7.18, -2.74, 45.13], [-3.87, -3.66, 45.13], [-4.45, -1.82, 42.21], [-6.6, -4.58, 42.21], [-7.18, -2.74, 39.29], [-3.87, -3.66, 39.29], [-4.45, -1.82, 36.38], [-6.6, -4.58, 36.38], [-7.28, -2.74, 33.29], [-4.0, -3.71, 32.96], [-4.33, -1.73, 29.97], [-5.62, -4.92, 30.88], [-12.63, -4.58, 50.95], [-9.33, -5.5, 50.8], [-9.9, -3.66, 47.99], [-12.06, -6.42, 48.05], [-12.63, -4.58, 45.13], [-9.33, -5.5, 45.13], [-9.91, -3.66, 42.21], [-12.06, -6.42, 42.21], [-12.63, -4.58, 39.29], [-9.33, -5.5, 39.29], [-9.91, -3.66, 36.38], [-12.06, -6.42, 36.38], [-0.82, -4.7, 33.63], [-9.52, -5.42, 33.65], [-8.2, -3.56, 29.28], [-11.16, -5.48, 30.09], [-6.02, -6.42, 50.95], [-2.72, -7.34, 50.8], [-3.29, -5.5, 47.99], [-5.45, -8.26, 48.05], [-6.03, -6.42, 45.13], [-2.72, -7.34, 45.13], [-3.3, -5.5, 42.21], [-5.45, -8.27, 42.21], [-6.03, -6.42, 39.29], [-2.72, -7.34, 39.29], [-3.3, -5.5, 36.38], [-5.45, -8.27, 36.38], [-6.05, -6.38, 33.76], [-2.89, -7.36, 33.04], [-2.47, -5.35, 30.03], [-4.97, -7.73, 30.95], [-11.48, -8.26, 50.95], [-8.18, -9.18, 50.8], [-8.75, -7.34, 47.99], [-10.91, -10.1, 48.05], [-11.49, -8.27, 45.13], [-8.18, -9.19, 45.13], [-8.76, -7.34, 42.21], [-10.91, -10.11, 42.21], [-11.49, -8.27, 39.29], [-8.18, -9.19, 39.29], [-8.76, -7.34, 36.38], [-10.91, -10.11, 36.38], [-11.54, -8.31, 33.38], [-8.09, -9.16, 33.63], [-8.47, -7.06, 31.07], [-10.75, -9.89, 30.29], [-4.87, -10.1, 50.95], [-13.64, -11.02, 50.8], [-2.14, -9.18, 47.99], [-4.3, -11.94, 48.05], [-4.88, -10.11, 45.13], [-13.64, -11.03, 45.13], [-2.15, -9.19, 42.21], [-4.3, -11.95, 42.21], [-4.88, -10.11, 39.29], [-13.64, -11.03, 39.29], [-2.15, -9.19, 36.38], [-4.3, -11.95, 36.38], [-4.78, -10.23, 33.44], [-13.49, -11.6, 33.31], [-2.06, -9.56, 30.57], [-4.08, -12.21, 30.58], [-10.33, -11.94, 50.95], [-5.02, 0.02, 50.8], [-7.6, -11.02, 47.99], [-7.75, -0.9, 48.05], [-10.34, -11.95, 45.13], [-5.02, 0.02, 45.13], [-7.61, -11.03, 42.21], [-7.75, -0.9, 42.21], [-10.34, -11.95, 39.29], [-5.02, 0.02, 39.29], [-7.61, -11.03, 36.38], [-7.75, -0.9, 36.38], [-10.17, -11.81, 33.42], [-5.06, -0.12, 33.14], [-7.31, -10.64, 30.59], [-7.36, -0.5, 30.6], [-1.71, -0.9, 50.95], [-10.48, -1.82, 50.8], [-11.05, 0.02, 47.99], [-1.14, -2.74, 48.05], [-1.72, -0.9, 45.13], [-10.48, -1.82, 45.13], [-11.05, 0.02, 42.21], [-1.14, -2.74, 42.21], [-1.72, -0.9, 39.29], [-10.48, -1.82, 39.29], [-11.05, 0.02, 36.38], [-1.14, -2.74, 36.38], [-1.88, -1.05, 33.46], [-10.61, -1.38, 33.22], [-10.72, -0.38, 30.07], [-10.56, -3.58, 31.76]], "largest_force_eV_per_A": 0.021}, "notes_on_the_results": {"warnings": ["The joined cell has next to no gap in r²SCAN, so the offsets depend on how the states there are filled.", "The joined cell has rearranged, moving an atom of Au in RbAu by 3.0 Å, and another search could end elsewhere."]}, "run_times": ["structure search with the learned potential PET-MAD and D3 (232 atoms): 487 s on 16 vCPUs (Intel Xeon).", "r²SCAN+rVV10 potentials and edges of a bulk crystal in our DFT code, 2 runs (2 to 10 atoms): 3 to 6 s each on 16 vCPUs (AMD EPYC).", "HSE06 band edges of a bulk crystal in our DFT code, 2 runs (2 to 10 atoms): 4 to 19 s each on 16 vCPUs (AMD EPYC).", "r²SCAN+rVV10 relaxation of a slab in our DFT code (232 atoms): 1,428 s on 60 vCPUs (Intel Xeon).", "r²SCAN+rVV10 single point of a slab in our DFT code (232 atoms): 266 s on 60 vCPUs (Intel Xeon).", "r²SCAN+rVV10 relaxation of a slab in our DFT code, 2 runs (112 to 120 atoms): 66 to 535 s each on 16 vCPUs (Intel Xeon).", "r²SCAN+rVV10 single point of a slab in our DFT code, 2 runs (112 to 120 atoms): 57 to 109 s each on 16 vCPUs (AMD EPYC, Intel Xeon).", "r²SCAN+rVV10 relaxation of a slab in our DFT code, with no result as it stopped with an error, 2 runs: 478 to 485 s each on 16 vCPUs (Intel Xeon).", "r²SCAN+rVV10 single point of a slab in our DFT code, with no result as it stopped with an error, 2 runs: 320 to 445 s each on 16 vCPUs (AMD EPYC, Intel Xeon)."]}